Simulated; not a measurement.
{"series": "Ions by the loss of F from RhHₙF, in the gas", "what_changes": "the number of H ligands, n", "about": "These values are gathered from the members' own records, and the series may have further members that aren't given here. A pair of members is compared in the methods that have both. The methods disagree on it if two put it in opposite orders, each by more than any stated margin, and it's otherwise too close to tell if one is within that margin. Signs are counted likewise. A percentage is null where the mean size is within the margin. Agreement between methods doesn't show that they're right.", "quantities": [{"quantity": "the threshold at 0 K of dissociative attachment, with the electron on what is lost, in eV", "methods_and_checks": ["A threshold is the least energy that an electron has to bring for the parts at rest, with no barrier or resonance calculated, and a negative one means that the step gives out energy. Single points in PySCF, in a triple-zeta basis with diffuse functions (quadruple zeta for CCSD(T)), on ωB97X-D3(BJ) structures, with a shared spin–orbit shift and, unless the value is vertical, zero-point energy. A member may never have been made. Each ion has the lowest form that any start reached. Other isomers weren't searched for, and may lie lower. Thresholds of attachment aren't checked against measurements."], "members": [{"member": "e⁻ + RhF → Rh + F⁻", "note": "In r²SCAN-D4, RhF slid away from the electronic state that it started in. The doublet of Rh lies too close to its quartet to be sure of its spin. Its own record has more doubts.", "ωB97M-V": 0.9, "PBE0-D3(BJ)": 0.63, "r²SCAN-D4": 0.75, "B2GP-PLYP-D3(BJ)": 0.55, "CCSD(T)": 0.61}, {"member": "e⁻ + RhH2F → RhH2 + F⁻", "note": "One start of RhH2F rearranged or fell apart, and ended 0.2 eV lower in the search's def2-SVP. The values are for the intact form.", "ωB97M-V": 0.3, "PBE0-D3(BJ)": 0.3, "r²SCAN-D4": 0.52, "B2GP-PLYP-D3(BJ)": 0.25, "CCSD(T)": 0.34}], "agreement": {"margin": 0.05, "all methods": {"on_each_member's_sign": {"agree": 2, "disagree": 0}, "on_each_pair's_order": {"agree": 1, "disagree": 0}}, "PBE0-D3(BJ) against ωB97M-V": {"on_each_member's_sign": {"agree": 2, "disagree": 0}, "on_each_pair's_order": {"agree": 1, "disagree": 0}, "mean_difference": -0.135, "mean_absolute_difference_as_percent_of_the_mean_size": 22.5, "mean_absolute_difference_in_changes_between_members_as_percent_of_their_mean_size": 45.0}, "r²SCAN-D4 against ωB97M-V": {"on_each_member's_sign": {"agree": 2, "disagree": 0}, "on_each_pair's_order": {"agree": 1, "disagree": 0}, "mean_difference": 0.035, "mean_absolute_difference_as_percent_of_the_mean_size": 30.8, "mean_absolute_difference_in_changes_between_members_as_percent_of_their_mean_size": 61.7}, "B2GP-PLYP-D3(BJ) against ωB97M-V": {"on_each_member's_sign": {"agree": 2, "disagree": 0}, "on_each_pair's_order": {"agree": 1, "disagree": 0}, "mean_difference": -0.2, "mean_absolute_difference_as_percent_of_the_mean_size": 33.3, "mean_absolute_difference_in_changes_between_members_as_percent_of_their_mean_size": 50.0}, "CCSD(T) against ωB97M-V": {"on_each_member's_sign": {"agree": 2, "disagree": 0}, "on_each_pair's_order": {"agree": 1, "disagree": 0}, "mean_difference": -0.125, "mean_absolute_difference_as_percent_of_the_mean_size": 27.5, "mean_absolute_difference_in_changes_between_members_as_percent_of_their_mean_size": 55.0}}}]}